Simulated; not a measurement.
{"material": "P6₃/mmc Tm(0001) on P2₁2₁2 As₂SO₆(001)", "family": "metals on semiconductors and insulators", "design": {"substrate": "As2SO6", "film": "Tm", "fit": 1}, "method": "Our DFT code. r²SCAN+rVV10 with PAW at 480 eV and a dipole correction, on two stoichiometric slabs that meet at one interface, in vacuum. A metal's slab is about 12 Å thick, and another's about 18 to 22 Å, or less in the densest crystals. The learned potential PET-MAD, with D3, thins the strained film, relaxes each slab's far face, and searches the placings of a few stored endings. It moves a magnetic metal, and some other magnets, only as a whole, and those thin as a usual metal does. For up to three pairs of endings, DFT then relaxes up to 6 Å on each side of the interface, with the rest of the film rigid, and the same atoms of each slab alone. The values are those of the pair with the highest work of separation less the cost of its two cuts, which is the potential's less what the bare slabs gain in DFT. Band edges are the unstrained bulk crystals' in HSE06, plus spin–orbit shifts from r²SCAN in VASP where an element is as heavy as Cu (in a magnet, only with Se, Br, Te or I). They are lined up by the atoms' potentials in each slab's middle, and followed to the interface along any field there. Where a metal's carriers enter r²SCAN's own bands, they are read just behind the relaxed atoms. The crystals were relaxed once beforehand in VASP's r²SCAN+rVV10, and PET-MAD ranked their faces.", "check_against_measurements": {"summary": "The barriers were compared with published measurements on 249 pairs, whatever face was measured and with a pair's two barriers related by its measured gap, and were 0.45 eV off for electrons and 0.53 for holes (root mean square), with the largest misses on wide gaps. Their differences between two substrates under one metal beat predicting none, though for electrons only narrowly without the gaps of over 5 eV, but those between two metals on one substrate didn't: they were 0.44 eV off against 0.38, though 70% of those measured at 0.2 eV or more had the right sign. The works were compared with those of 62 pairs, mostly from liquid drops on ceramics or glass and then raised by 28% (the median by which the solid metals' calculated surface energies exceed their liquids' measured surface tensions), and were 0.76 J/m² too high on average, most of all on nitrides, SiC and diamond, and their differences were worse than predicting none (1.04 against 0.54 J/m²). The dipole is unchecked. Where two metals' barriers were calculated to differ by 0.65 eV or more, the measured difference was typically a third of that, so a ranking of metals is the calculation's, and may not hold in real contacts. The 25 electron barriers that were calculated at 0.6 eV or less, with 1.5 eV or more for holes, were 0.5 eV too low on average. About a fifth of the library was added after this comparison: most of its magnets, ordered alloys and semimetals, every crystal of over 24 atoms, and those with Pr, Nd or a noble gas. Eleven electron barriers with those metals, seven of them Cr's, were then 0.77 eV off, or 0.43 without Cr on BN, which was 2.2 eV too low. Three more were stopped unfinished.", "properties": {"electron barrier": {"bar": "missed, with an error in a change of substrate of 0.63 eV, against a bar of 0.40 and 1.31 for predicting no change", "least_change_taken_as_resolved": "0.65 eV"}, "hole barrier": {"bar": "missed, with an error in a change of substrate of 0.80 eV, against a bar of 0.40 and 1.71 for predicting no change", "least_change_taken_as_resolved": "0.8 eV"}}, "failed": {"a barrier's change between two metals on one substrate": "an error of 0.44 eV, against a bar of 0.40 and 0.38 for predicting no change", "work of separation": "an error in a change of 1.04 J/m², against a bar of 0.45 and 0.54 for predicting no change"}}, "known_limit": "Against measurements of liquid metals on crystals with a gap, this method's works of separation did worse than predicting no change. They are those of ideal, clean faces, and can be many times the measured ones, above all on diamond, SiC and nitrides. Where our DFT code holds a lanthanide's 4f shell in the core, it uses pslibrary's PAW files with an added f projector. That projector was set by agreement with VASP, so a repeat in VASP isn't wholly independent.", "no_result": "In the learned potential PET-MAD the two crystals' atoms mix at once, so the search found no abrupt interface.", "run_times": ["r²SCAN+rVV10 potentials and edges of a bulk crystal in our DFT code (18 atoms): 10 s on 16 vCPUs (Intel Xeon).", "HSE06 band edges of a bulk crystal in our DFT code (18 atoms): 16 s on 16 vCPUs (AMD EPYC)."]}